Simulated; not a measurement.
{"formula": "Ra2AsCl", "space_group": "R-3m", "property": "band gap", "method": {"name": "HSE06, without phonons or spin–orbit coupling, but for the values that name the coupling", "program": "dft", "known_error": "In our tests on 150 semiconductors to which it gave 1 to 4 eV, HSE06 missed the measured gap by 0.3 eV on average, and was up to about 1 eV too narrow in ionic ones."}, "notes": ["The change that spin–orbit coupling makes to the gap is from HSE06 made self-consistent with it.", "In our tests on 16 gaps under 4 eV, HSE06 with the coupling was 0.2 eV narrower than measured on average, and it can be 1 eV narrower in an ionic crystal.", "Coordinates of k are in the reciprocal axes of the conventional cell.", "The remaining notes are on the crystal's structure and ground state.", "Nearly all the compounds of Ra from which the hull is built are copies of like elements' compounds, so a missing competing phase is likelier than usual."], "structure": {"cell": {"a": 4.881, "c": 22.823}, "sites": [["Ra", "6c", 0, 0, 0.2557], ["As", "3a", 0, 0, 0], ["Cl", "3b", 0, 0, 0.5]], "relaxed_in": "r²SCAN+rVV10", "starting_structure": "a guess, made by putting other elements into another crystal's structure, with its cell estimated from like compounds, by learned potentials and a fit to DFT's volumes"}, "values": {"band_gap_eV": 1.79, "gap_type": "direct", "valence_top_at": "zone-boundary point k = (0, 0.5, 1)", "conduction_bottom_at": "zone-boundary point k = (0, 0.5, 1)", "least_direct_gap_eV": 1.79, "band_gap_with_spin_orbit_eV": 1.7, "least_direct_gap_with_spin_orbit_eV": 1.7}, "ground_state": {"method": "r²SCAN+rVV10", "program": "dft", "energy_above_hull_meV_per_atom": 0, "band_gap_eV": 1.35, "band_gap_with_spin_orbit_eV": 1.26, "magnetic_order": "none"}, "run_times": {"this_property": ["HSE06 single point with band energies, 2 runs (4 atoms): 9 s (25 k-points, bands at 1 k-point) and 21 s (108 k-points, bands at 2 k-points) on 16 vCPUs (Intel Xeon).", "HSE06+SOC single point with band energies (4 atoms, 25 k-points, bands at 1 k-point): 2.5 min on 32 vCPUs (Intel Xeon).", "Together these used 88 vCPU-minutes."]}}